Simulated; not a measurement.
{"material": "P-3m1 La₂O₃(0001) on Fddd RuAl₂(001)", "family": "junctions of semiconductors and insulators", "design": {"substrate": "RuAl2", "film": "La2O3", "fit": 1}, "method": "One abrupt interface between two stoichiometric slabs in vacuum, at 0 K, with the film strained to the substrate. Indices are on the axes of each space group's standard setting. Each crystal was relaxed beforehand in r²SCAN+rVV10 in VASP. The learned potential PET-MAD ranked its faces and endings, and with D3 chose the arrangement, and but for magnetic metals and some other magnets set the film's thinning and inner displacements and each slab's far face, which DFT holds as they are. r²SCAN+rVV10 in our DFT code (PAW, 480 eV, dipole correction) relaxed up to 6 Å on each side of the interface, and the same atoms of each slab alone, for up to three pairs of endings. The values are those of the pair with the highest work of separation less the cost of its two cuts, which is the potential's less what the bare slabs gain in DFT. Band edges are those of the unstrained bulk crystals in HSE06, plus any spin–orbit shift from r²SCAN in VASP, lined up by the atoms' potentials in each slab's middle, and followed to the interface along any field there.", "check_against_measurements": {"summary": "The valence offsets were compared with published measurements on 103 pairs, whatever face was measured, and the conduction offsets on 40, many of them derived from measured gaps. They were 0.91 and 0.93 eV off (root mean square). Half of the valence offsets were within 0.38 eV, but 19 missed by over 1 eV, and the worst by 3.9 eV. Sorted afterwards, those with a face that is said to be made neutral by a partly filled plane, or with a warning of a field, did no better than predicting no change, and those with a gap of over 6 eV were about 1.2 eV off. The work and the dipole are unchecked. About a fifth of the library was added after this comparison: most of its magnets, ordered alloys and semimetals, every crystal of over 24 atoms, and those with Pr, Nd or a noble gas.", "properties": {"valence offset": {"bar": "missed, with a mean error in a change of 0.92 eV, against a bar of 0.35 and 1.76 for predicting no change", "least_change_taken_as_resolved": "0.95 eV"}, "conduction offset": {"bar": "missed, with a mean error in a change of 0.70 eV, against a bar of 0.35 and 1.42 for predicting no change", "least_change_taken_as_resolved": "0.95 eV"}}}, "warnings": ["Nothing tests how far the two crystals would react in time, or whether this interface could be grown. Other faces, endings or oxygen contents can give very different values."], "caution": "Some of these results are doubtful; see the notes after them.", "substrate": {"formula": "RuAl2", "space_group": "Fddd", "lattice_lengths_A": [4.699, 7.963, 8.772], "face": "(001)", "cells_in_the_ending": 1, "outer_planes_before_relaxing": "RuAl₂, RuAl₂ at 2.2 Å", "on_the_relaxed_bare_face": "each element's outermost atom lies at a depth of 0.0 Å for Al and 0.1 Å for Ru", "hse06_gap_eV": 0.59, "r2scan_rvv10_gap_without_spin_orbit_coupling_eV": 0.18, "spin_orbit_coupling_included": true, "bare_ionisation_energy_eV": 4.35, "bare_electron_affinity_eV": 3.76}, "film": {"formula": "La2O3", "space_group": "P-3m1", "lattice_lengths_A": [3.924, 3.924, 6.077], "face": "(0001)", "cells_in_the_ending": 1, "outer_planes_before_relaxing": "O, La at 0.7 Å, O at 2.1 Å", "on_the_relaxed_bare_face": "each element's outermost atom lies at a depth of 0.0 Å for O and 0.7 Å for La", "note": "The lattice lengths are the unstrained crystal's, and the bare levels the strained film's.", "hse06_gap_eV": 5.27, "r2scan_rvv10_gap_without_spin_orbit_coupling_eV": 4.18, "spin_orbit_coupling_included": true, "bare_ionisation_energy_eV": 6.06, "bare_electron_affinity_eV": 0.78}, "fit": "4 cells of La₂O₃(0001) on 3 of RuAl₂(001), with [2-1-10] along [010], in 56.1 Å² and 159 atoms; the film is strained by +3.7% and +1.5% in the plane and −3.4% along its normal", "values": {"valence_offset_eV": -3.58, "conduction_offset_eV": 1.1, "work_of_separation_J_per_m2": 1.33, "shortest_distance_across_A": 1.92, "interface_dipole_eV": -1.87, "alignment": "straddling (type I), with the lower conduction edge in RuAl₂ and the higher valence edge in RuAl₂"}, "standard_errors": {}, "definitions": {"valence_offset_eV": "The film's valence edge less the substrate's.", "conduction_offset_eV": "The film's conduction edge less the substrate's.", "work_of_separation_J_per_m2": "The energy to part the interface into two relaxed slabs, with the film still strained.", "shortest_distance_across_A": "The shortest distance between an atom of the substrate and one of the film.", "interface_dipole_eV": "How far joining raises the film's levels against the substrate's, from where a common vacuum level puts them."}, "search": ["the learned potential PET-MAD, with D3's dispersion, relaxed 32 placings, and has a work of separation of 1.54 J/m² for this one", "RuAl₂ ends, before relaxing and in one cell of its face, in RuAl₂, RuAl₂ at 2.2 Å", "La₂O₃ ends, before relaxing and in one cell of its face, in O, La at 0.7 Å, O at 2.1 Å"], "other_endings": [], "bonding": "shortest distance across 1.92 Å (O–Al, the film's atom first); contacts within 1.17 times their covalent radii and 0.7 Å of both atoms' shortest: O–Al 5.3 per nm² at 1.92–1.97 Å, O–Ru 3.6 per nm² at 2.29–2.36 Å, La–Al 3.6 per nm² at 3.07–3.27 Å, La–Ru 1.8 per nm² at 3.09 Å", "structure": {"cell_A": [[6.857, 4.047, 0.0], [-7.011, 4.047, 0.0], [0.0, 0.0, 53.76]], "symbols": "Ru Al Al Ru Al Al Ru Al Al Ru Al Al Ru Al Al Ru Al Al Ru Al Al Ru Al Al Ru Al Al Ru Al Al Ru Al Al Ru Al Al Ru Al Al Ru Al Al Ru Al Al Ru Al Al Ru Al Al Ru Al Al Ru Al Al Ru Al Al Ru Al Al Ru Al Al Ru Al Al Ru Al Al Ru Al Al Ru Al Al Ru Al Al Ru Al Al Ru Al Al Ru Al Al Ru Al Al Ru Al Al Ru Al Al O La O La O O La O La O O La O La O O La O La O O La O La O O La O La O O La O La O O La O La O O La O La O O La O La O O La O La O O La O La O", "substrate_atoms": 99, "positions_from_the_learned_potential_A": [[-1.27, 6.07, 6.99], [1.1, 4.7, 6.79], [0.98, 7.43, 6.79], [-2.39, 4.04, 9.14], [-0.13, 5.37, 9.06], [-4.66, 2.72, 9.06], [-0.08, 4.04, 11.29], [-0.1, 6.76, 11.26], [2.18, 5.38, 11.26], [1.04, 6.07, 13.45], [-3.56, 3.36, 13.45], [-1.22, 4.74, 13.45], [-1.27, 6.07, 15.65], [1.09, 4.74, 15.65], [0.99, 7.4, 15.65], [-2.39, 4.05, 17.84], [-0.13, 5.38, 17.84], [-4.65, 2.72, 17.84], [-0.08, 4.05, 20.03], [-0.1, 6.76, 20.03], [2.18, 5.38, 20.03], [1.04, 6.07, 22.23], [-3.56, 3.36, 22.23], [-1.22, 4.74, 22.23], [-1.27, 6.07, 24.4], [1.09, 4.73, 24.41], [0.95, 7.4, 24.38], [-2.38, 4.07, 26.58], [-0.1, 5.42, 26.64], [-4.62, 2.83, 26.51], [-0.06, 4.05, 28.74], [-0.11, 6.76, 28.96], [2.28, 5.41, 28.53], [1.12, 2.02, 6.99], [-3.53, 4.7, 6.79], [3.36, 3.39, 6.79], [-0.16, 8.09, 9.14], [-4.75, 5.37, 9.06], [4.59, 2.72, 9.06], [-4.7, 4.04, 11.29], [2.29, 2.71, 11.26], [-2.45, 5.38, 11.26], [3.43, 2.02, 13.45], [5.69, 3.36, 13.45], [1.17, 0.69, 13.45], [1.12, 2.02, 15.65], [-3.53, 4.74, 15.65], [3.37, 3.36, 15.65], [0.0, 0.0, 17.84], [2.26, 1.33, 17.84], [4.6, 2.72, 17.84], [-4.7, 4.05, 20.03], [2.29, 2.72, 20.03], [-2.44, 5.38, 20.03], [3.43, 2.02, 22.23], [5.69, 3.36, 22.23], [1.17, 0.69, 22.23], [1.12, 2.02, 24.4], [-3.55, 4.76, 24.44], [3.41, 3.35, 24.43], [-0.15, 8.08, 26.57], [2.23, 1.41, 26.69], [-2.4, 6.69, 26.71], [-4.71, 4.04, 28.75], [2.27, 2.85, 29.0], [-2.43, 5.37, 29.35], [3.35, 6.07, 6.99], [5.72, 4.7, 6.79], [-1.26, 3.39, 6.79], [2.23, 4.04, 9.14], [4.49, 5.37, 9.06], [-0.04, 2.72, 9.06], [4.54, 4.04, 11.29], [-2.33, 2.71, 11.26], [-0.06, 1.33, 11.26], [-1.19, 2.02, 13.45], [1.06, 3.36, 13.45], [3.41, 4.74, 13.45], [3.35, 6.07, 15.65], [-1.14, 0.69, 15.65], [-1.25, 3.36, 15.65], [2.23, 4.05, 17.84], [4.49, 5.38, 17.84], [-0.02, 2.72, 17.84], [4.55, 4.05, 20.03], [-2.33, 2.72, 20.03], [-0.05, 1.33, 20.03], [-1.19, 2.02, 22.23], [1.06, 3.36, 22.23], [3.41, 4.74, 22.23], [-3.5, 2.02, 24.39], [-1.13, 0.7, 24.41], [-1.27, 3.37, 24.4], [2.23, 4.02, 26.54], [4.48, 5.37, 26.58], [-0.04, 2.76, 26.57], [4.55, 4.07, 28.7], [-2.38, 2.77, 28.78], [-0.1, 1.32, 28.7], [-1.34, 7.35, 46.97], [-2.42, 5.28, 46.41], [3.31, 3.37, 44.92], [5.62, 3.38, 43.49], [-2.5, 5.38, 42.86], [5.61, 3.38, 41.1], [-2.5, 5.38, 40.48], [3.3, 3.38, 39.05], [5.6, 3.4, 37.61], [-2.51, 5.4, 37.0], [5.57, 3.38, 35.1], [-2.61, 5.42, 34.6], [3.23, 3.2, 33.1], [5.4, 3.65, 31.62], [-2.36, 5.42, 31.24], [-4.77, 5.32, 46.97], [1.01, 7.3, 46.41], [-0.12, 1.35, 44.92], [2.19, 1.35, 43.49], [0.93, 7.41, 42.86], [2.18, 1.36, 41.1], [0.93, 7.41, 40.48], [-0.13, 1.35, 39.05], [2.18, 1.37, 37.61], [0.92, 7.42, 37.0], [2.19, 1.35, 35.27], [0.92, 7.41, 34.62], [0.2, 1.47, 32.96], [-4.79, 5.35, 31.71], [0.72, 7.49, 30.52], [2.16, 5.32, 46.97], [1.08, 3.25, 46.41], [-0.2, 5.39, 44.92], [2.11, 5.4, 43.49], [1.0, 3.36, 42.86], [2.11, 5.4, 41.1], [1.0, 3.36, 40.48], [-0.2, 5.4, 39.05], [2.1, 5.42, 37.61], [0.99, 3.37, 37.0], [2.14, 5.42, 35.22], [1.06, 3.36, 34.6], [0.22, 5.2, 32.92], [2.13, 5.62, 31.55], [1.22, 3.37, 30.52], [-1.26, 3.3, 46.97], [4.51, 5.28, 46.41], [-3.63, 3.37, 44.92], [-1.32, 3.38, 43.49], [4.43, 5.38, 42.86], [-1.32, 3.38, 41.1], [4.43, 5.38, 40.48], [-3.63, 3.38, 39.05], [-1.33, 3.4, 37.61], [4.42, 5.4, 37.0], [-1.37, 3.41, 35.05], [4.38, 5.4, 34.56], [-4.19, 3.54, 33.02], [-0.98, 3.49, 31.68], [-2.44, 1.62, 32.06]], "relaxed_positions_A": [[-1.27, 6.07, 6.99], [1.1, 4.7, 6.79], [0.98, 7.43, 6.79], [-2.39, 4.04, 9.14], [-0.13, 5.37, 9.06], [-4.66, 2.72, 9.06], [-0.08, 4.04, 11.29], [-0.1, 6.76, 11.26], [2.18, 5.38, 11.26], [1.04, 6.07, 13.45], [-3.56, 3.36, 13.45], [-1.22, 4.74, 13.45], [-1.27, 6.07, 15.65], [1.09, 4.74, 15.65], [0.99, 7.4, 15.65], [-2.39, 4.05, 17.84], [-0.13, 5.38, 17.84], [-4.65, 2.72, 17.84], [-0.08, 4.05, 20.03], [-0.1, 6.76, 20.03], [2.18, 5.38, 20.03], [1.04, 6.07, 22.23], [-3.56, 3.36, 22.23], [-1.22, 4.74, 22.23], [-1.27, 6.07, 24.42], [1.1, 4.73, 24.42], [0.96, 7.4, 24.39], [-2.37, 4.08, 26.62], [-0.08, 5.43, 26.66], [-4.61, 2.84, 26.53], [-0.08, 4.06, 28.8], [-0.11, 6.78, 28.99], [2.28, 5.4, 28.55], [1.12, 2.02, 6.99], [-3.53, 4.7, 6.79], [3.36, 3.39, 6.79], [-0.16, 8.09, 9.14], [-4.75, 5.37, 9.06], [4.59, 2.72, 9.06], [-4.7, 4.04, 11.29], [2.29, 2.71, 11.26], [-2.45, 5.38, 11.26], [3.43, 2.02, 13.45], [5.69, 3.36, 13.45], [1.17, 0.69, 13.45], [1.12, 2.02, 15.65], [-3.53, 4.74, 15.65], [3.37, 3.36, 15.65], [0.0, 0.0, 17.84], [2.26, 1.33, 17.84], [4.6, 2.72, 17.84], [-4.7, 4.05, 20.03], [2.29, 2.72, 20.03], [-2.44, 5.38, 20.03], [3.43, 2.02, 22.23], [5.69, 3.36, 22.23], [1.17, 0.69, 22.23], [1.12, 2.02, 24.41], [-3.55, 4.75, 24.45], [3.41, 3.34, 24.44], [-0.14, 8.08, 26.6], [2.23, 1.4, 26.71], [-2.4, 6.7, 26.75], [-4.68, 4.03, 28.81], [2.27, 2.84, 29.02], [-2.42, 5.37, 29.43], [3.35, 6.07, 6.99], [5.72, 4.7, 6.79], [-1.26, 3.39, 6.79], [2.23, 4.04, 9.14], [4.49, 5.37, 9.06], [-0.04, 2.72, 9.06], [4.54, 4.04, 11.29], [-2.33, 2.71, 11.26], [-0.06, 1.33, 11.26], [-1.19, 2.02, 13.45], [1.06, 3.36, 13.45], [3.41, 4.74, 13.45], [3.35, 6.07, 15.65], [-1.14, 0.69, 15.65], [-1.25, 3.36, 15.65], [2.23, 4.05, 17.84], [4.49, 5.38, 17.84], [-0.02, 2.72, 17.84], [4.55, 4.05, 20.03], [-2.33, 2.72, 20.03], [-0.05, 1.33, 20.03], [-1.19, 2.02, 22.23], [1.06, 3.36, 22.23], [3.41, 4.74, 22.23], [-3.5, 2.02, 24.41], [-1.13, 0.71, 24.43], [-1.27, 3.37, 24.41], [2.24, 4.02, 26.57], [4.49, 5.37, 26.62], [-0.03, 2.78, 26.58], [4.55, 4.08, 28.78], [-2.38, 2.81, 28.81], [-0.11, 1.33, 28.7], [-1.37, 7.32, 47.03], [-2.45, 5.25, 46.47], [3.28, 3.34, 44.98], [5.59, 3.35, 43.55], [-2.53, 5.36, 42.92], [5.59, 3.36, 41.16], [-2.53, 5.36, 40.54], [3.28, 3.35, 39.11], [5.58, 3.37, 37.67], [-2.54, 5.37, 37.05], [5.54, 3.36, 35.17], [-2.64, 5.39, 34.63], [3.12, 3.22, 33.2], [5.46, 3.62, 31.69], [-2.37, 5.44, 31.35], [-4.79, 5.3, 47.03], [0.98, 7.28, 46.47], [-0.15, 1.32, 44.98], [2.16, 1.33, 43.55], [0.9, 7.38, 42.92], [2.16, 1.33, 41.16], [0.9, 7.38, 40.54], [-0.15, 1.33, 39.11], [2.15, 1.35, 37.67], [0.89, 7.4, 37.05], [2.17, 1.33, 35.36], [0.9, 7.4, 34.65], [0.19, 1.38, 33.06], [-4.81, 5.33, 31.75], [0.75, 7.45, 30.58], [2.14, 5.3, 47.03], [1.06, 3.23, 46.47], [-0.22, 5.37, 44.98], [2.09, 5.37, 43.55], [0.98, 3.33, 42.92], [2.08, 5.38, 41.16], [0.98, 3.34, 40.54], [-0.23, 5.37, 39.11], [2.07, 5.39, 37.67], [0.97, 3.35, 37.05], [2.11, 5.4, 35.3], [1.03, 3.34, 34.64], [0.17, 5.19, 33.01], [2.11, 5.53, 31.61], [1.17, 3.33, 30.58], [-1.29, 3.28, 47.03], [4.49, 5.25, 46.47], [-3.65, 3.34, 44.98], [-1.34, 3.35, 43.55], [4.41, 5.36, 42.92], [-1.35, 3.36, 41.16], [4.41, 5.36, 40.54], [-3.66, 3.35, 39.11], [-1.35, 3.37, 37.67], [4.4, 5.37, 37.05], [-1.4, 3.39, 35.14], [4.35, 5.38, 34.6], [-4.12, 3.56, 33.15], [-1.06, 3.47, 31.74], [-2.47, 1.57, 32.13]], "largest_force_eV_per_A": 0.078}, "notes_on_the_results": {"warnings": ["Alone, the slab of RuAl₂ carries a field, by which its bare levels were moved 0.12 eV.", "Alone, the slab of RuAl₂ has states deep in its gap, as a face that isn't fully reconstructed does. Its bare levels, the dipole and the work may therefore be far from a real surface's, and so may the line-up where the crystals hardly bond.", "The joined cell has next to no gap in r²SCAN, so the offsets depend on how the states there are filled."]}, "run_times": ["structure search with the learned potential PET-MAD and D3 (159 atoms): 205 s on 16 vCPUs (AMD EPYC).", "r²SCAN+rVV10 potentials and edges of a bulk crystal in our DFT code, 2 runs (5 to 6 atoms): 6 s each on 16 vCPUs (AMD EPYC).", "HSE06 band edges of a bulk crystal in our DFT code, 2 runs (5 to 6 atoms): 7 to 12 s each on 16 vCPUs (AMD EPYC, Intel Xeon).", "r²SCAN+rVV10 relaxation of a slab in our DFT code, 3 runs (60 to 159 atoms): 60 to 518 s each on 16 vCPUs (AMD EPYC, Intel Xeon).", "r²SCAN+rVV10 single point of a slab in our DFT code, 3 runs (60 to 159 atoms): 35 to 276 s each on 16 vCPUs (AMD EPYC, Intel Xeon)."]}